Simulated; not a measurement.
{"series": "Pairs of Ba on a site of Hf with a defect between the sites in monoclinic HfO2, at the charge -3", "what_changes": "the partner", "about": "These values are gathered from the members' own records, and the series may have further members that aren't given here. A pair of members is compared in the methods that have both. The methods disagree on it if two put it in opposite orders, each by more than any stated margin, and it's otherwise too close to tell if one is within that margin. Signs are counted likewise. A percentage is null where the mean size is within the margin. Agreement between methods doesn't show that they're right.", "quantities": [{"quantity": "the relaxation volume with the Fermi level tied to the valence band's edge, in Å³", "methods_and_checks": ["Plane-wave PAW DFT, from supercells' stresses, with each method on its own lattice. Against measurements, and as a share of their mean size, HSE06 missed the volumes of 12 dopants in Si, Ge, GaAs and diamond by 20% on average, the pressure shifts of 16 levels in Si, Ge, GaAs and InP by 19%, and the traceless dipoles of 6 defects in Si and diamond by 26%, with every clear sign right. Most of those levels' shifts are largely the band's own. No other host was checked, and so no oxide or nitride."], "members": [{"member": "an interstitial Cu", "HSE06": 30.7, "DD-r²SCAN": 33.0, "r²SCAN": 32.8}, {"member": "an interstitial F", "HSE06": 23.9, "DD-r²SCAN": 27.4, "r²SCAN": 27.3}, {"member": "an interstitial H", "HSE06": 21.5, "DD-r²SCAN": 24.7, "r²SCAN": 24.5}], "agreement": {"margin": 0.7, "all methods": {"on_each_member's_sign": {"agree": 3, "disagree": 0}, "on_each_pair's_order": {"agree": 3, "disagree": 0}}, "DD-r²SCAN against HSE06": {"on_each_member's_sign": {"agree": 3, "disagree": 0}, "on_each_pair's_order": {"agree": 3, "disagree": 0}, "mean_difference": 3.0, "mean_absolute_difference_as_percent_of_the_mean_size": 11.8, "mean_absolute_difference_in_changes_between_members_as_percent_of_their_mean_size": 13.0}, "r²SCAN against HSE06": {"on_each_member's_sign": {"agree": 3, "disagree": 0}, "on_each_pair's_order": {"agree": 3, "disagree": 0}, "mean_difference": 2.83, "mean_absolute_difference_as_percent_of_the_mean_size": 11.2, "mean_absolute_difference_in_changes_between_members_as_percent_of_their_mean_size": 14.1}}}]}